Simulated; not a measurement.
{"series": "The size of N on a site of Si in crystals with a gap, at the charge 0", "what_changes": "the host", "about": "These values are gathered from the members' own records, and the series may have further members that aren't given here. A pair of members is compared in the methods that have both. The methods disagree on it if two put it in opposite orders, each by more than any stated margin, and it's otherwise too close to tell if one is within that margin. Signs are counted likewise. A percentage is null where the mean size is within the margin. Agreement between methods doesn't show that they're right.", "quantities": [{"quantity": "the relaxation volume, in Å³", "methods_and_checks": ["Plane-wave PAW DFT, from supercells' stresses, with each method on its own lattice. Against measurements, and as a share of their mean size, HSE06 missed the volumes of 12 dopants in Si, Ge, GaAs and diamond by 20% on average, the pressure shifts of 16 levels in Si, Ge, GaAs and InP by 19%, and the traceless dipoles of 6 defects in Si and diamond by 26%, with every clear sign right. Most of those levels' shifts are largely the band's own. No other host was checked, and so no oxide or nitride."], "members": [{"member": "SiGe ordered as zinc blende", "HSE06": -21.2, "DD-r²SCAN": -20.2, "r²SCAN": -19.9}, {"member": "silicon", "HSE06": -18.9, "DD-r²SCAN": -18.6, "r²SCAN": -18.7}, {"member": "β-Si3N4", "HSE06": -5.9, "DD-r²SCAN": -5.7, "r²SCAN": -5.4}], "agreement": {"margin": 0.7, "all methods": {"on_each_member's_sign": {"agree": 3, "disagree": 0}, "on_each_pair's_order": {"agree": 3, "disagree": 0}}, "DD-r²SCAN against HSE06": {"on_each_member's_sign": {"agree": 3, "disagree": 0}, "on_each_pair's_order": {"agree": 3, "disagree": 0}, "mean_difference": 0.5, "mean_absolute_difference_as_percent_of_the_mean_size": 3.3, "mean_absolute_difference_in_changes_between_members_as_percent_of_their_mean_size": 5.2}, "r²SCAN against HSE06": {"on_each_member's_sign": {"agree": 3, "disagree": 0}, "on_each_pair's_order": {"agree": 3, "disagree": 0}, "mean_difference": 0.667, "mean_absolute_difference_as_percent_of_the_mean_size": 4.3, "mean_absolute_difference_in_changes_between_members_as_percent_of_their_mean_size": 7.2}}}]}